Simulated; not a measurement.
{"material": "I4/mmm Sr₄As₂O(001) on P-4m2 Si₃Ge(110) [diamond structure (100)]", "family": "junctions of semiconductors and insulators", "design": {"substrate": "Si3Ge", "film": "Sr4As2O", "fit": 1}, "method": "One abrupt interface between two stoichiometric slabs in vacuum, at 0 K, with the film strained to the substrate. Indices are on the axes of each space group's standard setting. Each crystal was relaxed beforehand in r²SCAN+rVV10 in VASP. The learned potential PET-MAD ranked its faces and endings, and with D3 chose the arrangement, and but for magnetic metals and some other magnets set the film's thinning and inner displacements and each slab's far face, which DFT holds as they are. r²SCAN+rVV10 in our DFT code (PAW, 480 eV, dipole correction) relaxed up to 6 Å on each side of the interface, and the same atoms of each slab alone, for up to three pairs of endings. The values are those of the pair with the highest work of separation less the cost of its two cuts, which is the potential's less what the bare slabs gain in DFT. Band edges are those of the unstrained bulk crystals in HSE06, plus any spin–orbit shift from r²SCAN in VASP, lined up by the atoms' potentials in each slab's middle, and followed to the interface along any field there.", "check_against_measurements": {"summary": "The valence offsets were compared with published measurements on 103 pairs, whatever face was measured, and the conduction offsets on 40, many of them derived from measured gaps. They were 0.91 and 0.93 eV off (root mean square). Half of the valence offsets were within 0.38 eV, but 19 missed by over 1 eV, and the worst by 3.9 eV. Sorted afterwards, those with a face that is said to be made neutral by a partly filled plane, or with a warning of a field, did no better than predicting no change, and those with a gap of over 6 eV were about 1.2 eV off. The work and the dipole are unchecked. About a fifth of the library was added after this comparison: most of its magnets, ordered alloys and semimetals, every crystal of over 24 atoms, and those with Pr, Nd or a noble gas.", "properties": {"valence offset": {"bar": "missed, with a mean error in a change of 0.92 eV, against a bar of 0.35 and 1.76 for predicting no change", "least_change_taken_as_resolved": "0.95 eV"}, "conduction offset": {"bar": "missed, with a mean error in a change of 0.70 eV, against a bar of 0.35 and 1.42 for predicting no change", "least_change_taken_as_resolved": "0.95 eV"}}}, "known_limit": "Our DFT code often warns that a k-mesh, which is shifted off Γ, lacks the crystal's symmetry. For 107 bulk crystals with that warning, the HSE06 gaps were within 0.1 eV of VASP's. Its effect on the slabs is untested.", "warnings": ["Under this face, Si₃Ge's ordered cell has planes with unlike shares of Si and Ge, where a random alloy's are alike. So its bare levels and the values belong to this ordering and ending, and needn't be the alloy's.", "Si₃Ge is a small ordered cell, which stands for a crystal whose mixed atoms are usually disordered. Its gap and band edges may differ from a random one's by a few tenths of an eV.", "Nothing tests how far the two crystals would react in time, or whether this interface could be grown. Other faces, endings or oxygen contents can give very different values."], "caution": "Some of these results are doubtful; see the notes after them.", "substrate": {"formula": "Si3Ge", "space_group": "P-4m2", "lattice_lengths_A": [3.868, 3.868, 5.496], "face": "(110)", "cells_in_the_ending": 1, "outer_planes_before_relaxing": "Si, SiGe at 1.4 Å, Si₂ at 2.7 Å (the cut goes through a plane of Si₂, and leaves it partly filled, with Si)", "on_the_relaxed_bare_face": "each element's outermost atom lies at a depth of 0.0 Å for Ge and 0.7 Å for Si", "hse06_gap_eV": 0.82, "r2scan_rvv10_gap_without_spin_orbit_coupling_eV": 0.47, "spin_orbit_coupling_included": true, "bare_ionisation_energy_eV": 5.01, "bare_electron_affinity_eV": 4.19}, "film": {"formula": "Sr4As2O", "space_group": "I4/mmm", "lattice_lengths_A": [4.839, 4.839, 16.302], "face": "(001)", "cells_in_the_ending": 1, "outer_planes_before_relaxing": "Sr, As at 0.6 Å, Sr₂O at 2.8 Å", "on_the_relaxed_bare_face": "each element's outermost atom lies at a depth of 0.0 Å for Sr, 0.5 Å for As and 2.6 Å for O", "note": "The lattice lengths are the unstrained crystal's, and the bare levels the strained film's.", "hse06_gap_eV": 1.75, "r2scan_rvv10_gap_without_spin_orbit_coupling_eV": 1.52, "spin_orbit_coupling_included": true, "bare_ionisation_energy_eV": 3.8, "bare_electron_affinity_eV": 2.05}, "fit": "5 cells of Sr₄As₂O(001) on 4 of Si₃Ge(110), with [120] along [1-10], in 120.3 Å² and 265 atoms; the film is strained by +1.6% and +1.1% in the plane and −0.5% along its normal", "values": {"valence_offset_eV": -0.23, "conduction_offset_eV": 0.69, "work_of_separation_J_per_m2": 1.18, "shortest_distance_across_A": 2.38, "interface_dipole_eV": -1.45, "alignment": "straddling (type I), with the lower conduction edge in Si₃Ge and the higher valence edge in Si₃Ge"}, "standard_errors": {}, "definitions": {"valence_offset_eV": "The film's valence edge less the substrate's.", "conduction_offset_eV": "The film's conduction edge less the substrate's.", "work_of_separation_J_per_m2": "The energy to part the interface into two relaxed slabs, with the film still strained.", "shortest_distance_across_A": "The shortest distance between an atom of the substrate and one of the film.", "interface_dipole_eV": "How far joining raises the film's levels against the substrate's, from where a common vacuum level puts them."}, "search": ["the learned potential PET-MAD, with D3's dispersion, relaxed 32 placings, and has a work of separation of 1.21 J/m² for this one", "Si₃Ge ends, before relaxing and in one cell of its face, in Si, SiGe at 1.4 Å, Si₂ at 2.7 Å (the cut goes through a plane of Si₂, and leaves it partly filled, with Si)", "Sr₄As₂O ends, before relaxing and in one cell of its face, in Sr, As at 0.6 Å, Sr₂O at 2.8 Å", "Si₃Ge's indices are on its ordered cell's axes, and its (110) is the (100) face of its parent diamond structure", "the far face of Si₃Ge, away from the interface, is capped with hydrogen, which the count of atoms includes"], "other_endings": [], "bonding": "shortest distance across 2.38 Å (As–Si, the film's atom first); contacts within 1.17 times their covalent radii and 0.7 Å of both atoms' shortest: As–Si 1.7 per nm² at 2.38–2.39 Å, As–Ge 0.8 per nm² at 2.49 Å, Sr–Ge 4.2 per nm² at 3.06–3.52 Å, Sr–Si 5.0 per nm² at 3.09–3.31 Å", "structure": {"cell_A": [[10.941, 0.0, 0.0], [0.0, 10.992, 0.0], [0.0, 0.0, 64.0]], "symbols": "Si Ge Si Si Si Ge Si Si Si Ge Si Si Si Ge Si Si Si Ge Si Si Si Ge Si Si Si Ge Si Si Si Ge Si Si Si Ge Si Si H H H H Si Ge Si Si Si Ge Si Si Si Ge Si Si Si Ge Si Si Si Ge Si Si Si Ge Si Si Si Ge Si Si Si Ge Si Si Si Ge Si Si H H H H Si Ge Si Si Si Ge Si Si Si Ge Si Si Si Ge Si Si Si Ge Si Si Si Ge Si Si Si Ge Si Si Si Ge Si Si Si Ge Si Si H H H H Si Ge Si Si Si Ge Si Si Si Ge Si Si Si Ge Si Si Si Ge Si Si Si Ge Si Si Si Ge Si Si Si Ge Si Si Si Ge Si Si H H H H Sr As Sr Sr O As Sr Sr As Sr Sr O As Sr Sr As Sr Sr O As Sr Sr As Sr Sr O As Sr Sr As Sr Sr O As Sr Sr As Sr Sr O As Sr Sr As Sr Sr O As Sr Sr As Sr Sr O As Sr Sr As Sr Sr O As Sr Sr As Sr Sr O As Sr Sr As Sr Sr O As Sr Sr As Sr Sr O As Sr Sr As Sr Sr O As Sr Sr As Sr Sr O As Sr Sr As Sr Sr O As Sr", "substrate_atoms": 160, "positions_from_the_learned_potential_A": [[4.04, 1.4, 8.39], [10.87, 0.07, 9.76], [2.78, 2.71, 9.81], [1.35, 1.4, 11.13], [4.13, 4.1, 11.13], [2.73, 10.99, 12.49], [0.01, 2.76, 12.51], [4.1, 1.41, 13.86], [1.37, 4.09, 13.87], [0.0, 0.0, 15.24], [2.74, 2.75, 15.24], [1.37, 1.4, 16.6], [4.1, 4.09, 16.6], [2.74, 0.0, 17.97], [0.0, 2.75, 17.97], [4.1, 1.4, 19.34], [1.37, 4.09, 19.34], [0.0, 0.0, 20.71], [2.74, 2.75, 20.71], [1.37, 1.4, 22.07], [4.1, 4.09, 22.07], [2.74, 0.0, 23.44], [0.0, 2.75, 23.44], [4.1, 1.4, 24.81], [1.37, 4.09, 24.81], [0.0, 0.0, 26.18], [2.74, 2.75, 26.18], [1.38, 1.4, 27.6], [4.15, 4.03, 27.55], [2.71, 0.03, 29.07], [0.06, 2.71, 29.06], [4.2, 1.39, 30.46], [1.52, 4.12, 30.35], [10.38, 10.45, 31.77], [3.28, 3.25, 31.72], [4.93, 5.07, 31.42], [3.18, 0.55, 7.53], [4.9, 2.25, 7.52], [0.78, 10.26, 8.77], [1.96, 3.56, 8.91], [4.04, 6.9, 8.39], [10.87, 5.57, 9.76], [2.78, 8.21, 9.81], [1.35, 6.9, 11.13], [4.13, 9.6, 11.13], [2.73, 5.49, 12.49], [0.01, 8.25, 12.51], [4.1, 6.9, 13.86], [1.37, 9.59, 13.87], [0.0, 5.5, 15.24], [2.74, 8.24, 15.24], [1.37, 6.9, 16.6], [4.1, 9.59, 16.6], [2.74, 5.5, 17.97], [0.0, 8.24, 17.97], [4.1, 6.9, 19.34], [1.37, 9.59, 19.34], [0.0, 5.5, 20.71], [2.74, 8.24, 20.71], [1.37, 6.9, 22.07], [4.1, 9.59, 22.07], [2.74, 5.5, 23.44], [0.0, 8.24, 23.44], [4.1, 6.9, 24.81], [1.37, 9.59, 24.81], [0.0, 5.5, 26.18], [2.74, 8.24, 26.18], [1.35, 6.92, 27.46], [4.07, 9.61, 27.61], [2.67, 5.46, 28.74], [10.91, 8.28, 28.73], [4.07, 6.82, 30.12], [1.16, 9.55, 30.28], [0.33, 5.85, 31.56], [2.21, 7.73, 31.34], [4.23, 8.64, 32.01], [3.18, 6.05, 7.53], [4.9, 7.74, 7.52], [0.78, 4.77, 8.77], [1.96, 9.06, 8.91], [9.51, 1.4, 8.39], [5.4, 0.07, 9.76], [8.25, 2.71, 9.81], [6.82, 1.4, 11.13], [9.6, 4.1, 11.13], [8.2, 10.99, 12.49], [5.48, 2.76, 12.51], [9.57, 1.41, 13.86], [6.84, 4.09, 13.87], [5.47, 0.0, 15.24], [8.21, 2.75, 15.24], [6.84, 1.4, 16.6], [9.57, 4.09, 16.6], [8.21, 0.0, 17.97], [5.47, 2.75, 17.97], [9.57, 1.4, 19.34], [6.84, 4.09, 19.34], [5.47, 0.0, 20.71], [8.21, 2.75, 20.71], [6.84, 1.4, 22.07], [9.57, 4.09, 22.07], [8.21, 0.0, 23.44], [5.47, 2.75, 23.44], [9.57, 1.4, 24.81], [6.84, 4.09, 24.81], [5.47, 0.0, 26.18], [8.21, 2.75, 26.18], [6.84, 1.42, 27.52], [9.6, 4.05, 27.62], [8.16, 0.09, 28.96], [5.52, 2.68, 28.96], [9.56, 1.41, 30.46], [6.84, 4.1, 30.36], [5.46, 10.78, 31.91], [8.38, 3.04, 31.84], [9.59, 4.92, 33.1], [8.65, 0.55, 7.53], [10.37, 2.25, 7.52], [6.25, 10.26, 8.77], [7.43, 3.56, 8.91], [9.51, 6.9, 8.39], [5.4, 5.57, 9.76], [8.25, 8.21, 9.81], [6.82, 6.9, 11.13], [9.6, 9.6, 11.13], [8.2, 5.49, 12.49], [5.48, 8.25, 12.51], [9.57, 6.9, 13.86], [6.84, 9.59, 13.87], [5.47, 5.5, 15.24], [8.21, 8.24, 15.24], [6.84, 6.9, 16.6], [9.57, 9.59, 16.6], [8.21, 5.5, 17.97], [5.47, 8.24, 17.97], [9.57, 6.9, 19.34], [6.84, 9.59, 19.34], [5.47, 5.5, 20.71], [8.21, 8.24, 20.71], [6.84, 6.9, 22.07], [9.57, 9.59, 22.07], [8.21, 5.5, 23.44], [5.47, 8.24, 23.44], [9.57, 6.9, 24.81], [6.84, 9.59, 24.81], [5.47, 5.5, 26.18], [8.21, 8.24, 26.18], [6.85, 6.89, 27.52], [9.5, 9.66, 27.53], [8.18, 5.49, 28.93], [5.51, 8.24, 28.88], [9.66, 6.94, 30.14], [6.84, 9.58, 30.31], [5.4, 6.81, 33.18], [8.62, 8.54, 31.47], [8.0, 7.17, 33.36], [8.65, 6.05, 7.53], [10.37, 7.74, 7.52], [6.25, 4.77, 8.77], [7.43, 9.06, 8.91], [0.61, 7.29, 56.48], [10.46, 3.97, 55.96], [9.37, 6.18, 53.77], [1.7, 5.08, 53.78], [0.61, 7.28, 53.89], [10.46, 3.98, 51.54], [9.36, 0.68, 50.93], [10.46, 3.98, 48.43], [0.61, 7.28, 47.82], [1.71, 5.08, 45.62], [9.36, 6.18, 45.63], [10.46, 3.98, 45.62], [0.61, 7.28, 43.43], [10.46, 3.98, 42.82], [0.61, 7.28, 40.32], [10.46, 3.98, 39.71], [9.36, 6.17, 37.39], [1.67, 5.13, 37.36], [0.61, 7.27, 37.8], [10.25, 3.91, 35.18], [8.71, 0.78, 34.05], [2.8, 2.89, 56.48], [1.71, 10.57, 55.96], [0.61, 1.78, 53.77], [3.89, 0.68, 53.78], [2.8, 2.88, 53.89], [1.71, 10.57, 51.54], [0.61, 7.28, 50.93], [1.71, 10.57, 48.43], [2.8, 2.88, 47.82], [3.9, 0.68, 45.62], [0.61, 1.78, 45.63], [1.71, 10.58, 45.62], [2.8, 2.88, 43.43], [1.71, 10.57, 42.82], [2.8, 2.88, 40.32], [1.71, 10.57, 39.71], [0.55, 1.77, 37.47], [3.87, 0.69, 37.7], [2.76, 2.92, 37.4], [1.87, 10.6, 35.5], [0.49, 8.47, 33.87], [7.18, 5.09, 56.48], [6.08, 1.77, 55.96], [4.99, 3.98, 53.77], [8.27, 2.88, 53.78], [7.18, 5.08, 53.89], [6.08, 1.78, 51.54], [4.99, 9.48, 50.93], [6.08, 1.78, 48.43], [7.18, 5.08, 47.82], [8.27, 2.88, 45.62], [4.99, 3.98, 45.63], [6.08, 1.78, 45.62], [7.18, 5.08, 43.43], [6.08, 1.78, 42.82], [7.18, 5.08, 40.32], [6.08, 1.78, 39.71], [5.01, 3.99, 37.56], [8.23, 2.87, 37.55], [7.2, 5.06, 37.85], [5.98, 1.66, 35.55], [4.95, 9.73, 34.92], [9.37, 0.69, 56.48], [8.27, 8.37, 55.96], [7.18, 10.57, 53.77], [10.46, 9.48, 53.78], [9.37, 0.68, 53.89], [8.27, 8.38, 51.54], [7.18, 5.08, 50.93], [8.27, 8.38, 48.43], [9.37, 0.68, 47.82], [10.46, 9.48, 45.62], [7.18, 10.57, 45.63], [8.27, 8.38, 45.62], [9.37, 0.68, 43.43], [8.27, 8.38, 42.82], [9.37, 0.68, 40.32], [8.27, 8.38, 39.71], [7.21, 10.58, 37.62], [10.51, 9.49, 37.54], [9.36, 0.68, 37.82], [8.36, 8.5, 35.32], [6.62, 4.16, 34.08], [4.99, 9.48, 56.48], [3.89, 6.17, 55.96], [2.8, 8.37, 53.77], [6.08, 7.28, 53.78], [4.99, 9.47, 53.89], [3.9, 6.18, 51.54], [2.8, 2.88, 50.93], [3.9, 6.18, 48.43], [4.99, 9.47, 47.82], [6.08, 7.28, 45.62], [2.8, 8.38, 45.63], [3.9, 6.18, 45.62], [4.99, 9.47, 43.43], [3.89, 6.18, 42.82], [4.99, 9.47, 40.32], [3.9, 6.18, 39.71], [2.8, 8.35, 37.52], [6.16, 7.25, 37.53], [5.01, 9.46, 37.6], [4.21, 6.19, 35.3], [2.8, 2.51, 34.73]], "relaxed_positions_A": [[4.04, 1.4, 8.39], [10.87, 0.07, 9.76], [2.78, 2.71, 9.81], [1.35, 1.4, 11.13], [4.13, 4.1, 11.13], [2.73, 10.99, 12.49], [0.01, 2.76, 12.51], [4.1, 1.41, 13.86], [1.37, 4.09, 13.87], [0.0, 0.0, 15.24], [2.74, 2.75, 15.24], [1.37, 1.4, 16.6], [4.1, 4.09, 16.6], [2.74, 0.0, 17.97], [0.0, 2.75, 17.97], [4.1, 1.4, 19.34], [1.37, 4.09, 19.34], [0.0, 0.0, 20.71], [2.74, 2.75, 20.71], [1.37, 1.4, 22.07], [4.1, 4.09, 22.07], [2.74, 0.0, 23.44], [0.0, 2.75, 23.44], [4.1, 1.4, 24.81], [1.37, 4.09, 24.81], [0.0, 0.0, 26.18], [2.74, 2.75, 26.18], [1.38, 1.4, 27.59], [4.15, 4.05, 27.56], [2.71, 0.04, 29.06], [0.06, 2.71, 29.05], [4.17, 1.41, 30.45], [1.53, 4.1, 30.36], [10.41, 10.46, 31.78], [3.29, 3.26, 31.73], [4.95, 5.05, 31.42], [3.18, 0.55, 7.53], [4.9, 2.25, 7.52], [0.78, 10.26, 8.77], [1.96, 3.56, 8.91], [4.04, 6.9, 8.39], [10.87, 5.57, 9.76], [2.78, 8.21, 9.81], [1.35, 6.9, 11.13], [4.13, 9.6, 11.13], [2.73, 5.49, 12.49], [0.01, 8.25, 12.51], [4.1, 6.9, 13.86], [1.37, 9.59, 13.87], [0.0, 5.5, 15.24], [2.74, 8.24, 15.24], [1.37, 6.9, 16.6], [4.1, 9.59, 16.6], [2.74, 5.5, 17.97], [0.0, 8.24, 17.97], [4.1, 6.9, 19.34], [1.37, 9.59, 19.34], [0.0, 5.5, 20.71], [2.74, 8.24, 20.71], [1.37, 6.9, 22.07], [4.1, 9.59, 22.07], [2.74, 5.5, 23.44], [0.0, 8.24, 23.44], [4.1, 6.9, 24.81], [1.37, 9.59, 24.81], [0.0, 5.5, 26.18], [2.74, 8.24, 26.18], [1.34, 6.93, 27.45], [4.07, 9.62, 27.61], [2.64, 5.45, 28.74], [10.91, 8.29, 28.73], [4.08, 6.81, 30.11], [1.17, 9.56, 30.26], [0.32, 5.83, 31.54], [2.19, 7.71, 31.35], [4.19, 8.62, 32.02], [3.18, 6.05, 7.53], [4.9, 7.74, 7.52], [0.78, 4.77, 8.77], [1.96, 9.06, 8.91], [9.51, 1.4, 8.39], [5.4, 0.07, 9.76], [8.25, 2.71, 9.81], [6.82, 1.4, 11.13], [9.6, 4.1, 11.13], [8.2, 10.99, 12.49], [5.48, 2.76, 12.51], [9.57, 1.41, 13.86], [6.84, 4.09, 13.87], [5.47, 0.0, 15.24], [8.21, 2.75, 15.24], [6.84, 1.4, 16.6], [9.57, 4.09, 16.6], [8.21, 0.0, 17.97], [5.47, 2.75, 17.97], [9.57, 1.4, 19.34], [6.84, 4.09, 19.34], [5.47, 0.0, 20.71], [8.21, 2.75, 20.71], [6.84, 1.4, 22.07], [9.57, 4.09, 22.07], [8.21, 0.0, 23.44], [5.47, 2.75, 23.44], [9.57, 1.4, 24.81], [6.84, 4.09, 24.81], [5.47, 0.0, 26.18], [8.21, 2.75, 26.18], [6.84, 1.41, 27.52], [9.6, 4.06, 27.62], [8.15, 0.09, 28.99], [5.53, 2.68, 28.97], [9.57, 1.41, 30.46], [6.86, 4.09, 30.36], [5.36, 10.75, 31.87], [8.42, 3.06, 31.83], [9.59, 4.92, 33.12], [8.65, 0.55, 7.53], [10.37, 2.25, 7.52], [6.25, 10.26, 8.77], [7.43, 3.56, 8.91], [9.51, 6.9, 8.39], [5.4, 5.57, 9.76], [8.25, 8.21, 9.81], [6.82, 6.9, 11.13], [9.6, 9.6, 11.13], [8.2, 5.49, 12.49], [5.48, 8.25, 12.51], [9.57, 6.9, 13.86], [6.84, 9.59, 13.87], [5.47, 5.5, 15.24], [8.21, 8.24, 15.24], [6.84, 6.9, 16.6], [9.57, 9.59, 16.6], [8.21, 5.5, 17.97], [5.47, 8.24, 17.97], [9.57, 6.9, 19.34], [6.84, 9.59, 19.34], [5.47, 5.5, 20.71], [8.21, 8.24, 20.71], [6.84, 6.9, 22.07], [9.57, 9.59, 22.07], [8.21, 5.5, 23.44], [5.47, 8.24, 23.44], [9.57, 6.9, 24.81], [6.84, 9.59, 24.81], [5.47, 5.5, 26.18], [8.21, 8.24, 26.18], [6.86, 6.88, 27.52], [9.5, 9.67, 27.53], [8.19, 5.49, 28.94], [5.52, 8.24, 28.87], [9.66, 6.94, 30.14], [6.83, 9.57, 30.33], [5.39, 6.78, 33.17], [8.63, 8.55, 31.48], [7.97, 7.2, 33.37], [8.65, 6.05, 7.53], [10.37, 7.74, 7.52], [6.25, 4.77, 8.77], [7.43, 9.06, 8.91], [0.6, 7.27, 56.49], [10.45, 3.95, 55.97], [9.36, 6.16, 53.78], [1.7, 5.06, 53.78], [0.6, 7.26, 53.9], [10.45, 3.96, 51.55], [9.35, 0.67, 50.94], [10.45, 3.96, 48.44], [0.6, 7.26, 47.83], [1.7, 5.06, 45.63], [9.36, 6.16, 45.63], [10.45, 3.96, 45.63], [0.6, 7.26, 43.44], [10.45, 3.96, 42.82], [0.6, 7.26, 40.33], [10.45, 3.96, 39.72], [9.35, 6.16, 37.43], [1.66, 5.11, 37.4], [0.59, 7.25, 37.81], [10.23, 3.89, 35.17], [8.8, 0.83, 34.16], [2.79, 2.87, 56.49], [1.7, 10.55, 55.97], [0.6, 1.76, 53.78], [3.88, 0.67, 53.78], [2.79, 2.86, 53.9], [1.7, 10.56, 51.55], [0.6, 7.26, 50.94], [1.7, 10.56, 48.44], [2.79, 2.86, 47.83], [3.89, 0.67, 45.63], [0.6, 1.77, 45.63], [1.7, 10.56, 45.63], [2.79, 2.86, 43.44], [1.7, 10.56, 42.82], [2.79, 2.86, 40.33], [1.7, 10.56, 39.72], [0.56, 1.73, 37.5], [3.86, 0.67, 37.69], [2.75, 2.91, 37.4], [1.85, 10.57, 35.48], [0.44, 8.43, 33.91], [7.17, 5.07, 56.49], [6.07, 1.76, 55.97], [4.98, 3.96, 53.78], [8.26, 2.86, 53.78], [7.17, 5.06, 53.9], [6.07, 1.76, 51.55], [4.98, 9.46, 50.94], [6.07, 1.76, 48.44], [7.17, 5.06, 47.83], [8.26, 2.86, 45.63], [4.98, 3.96, 45.63], [6.07, 1.77, 45.63], [7.17, 5.06, 43.44], [6.07, 1.77, 42.82], [7.17, 5.06, 40.33], [6.08, 1.76, 39.72], [5.0, 3.97, 37.57], [8.23, 2.86, 37.59], [7.19, 5.05, 37.85], [5.98, 1.62, 35.52], [4.95, 9.67, 34.96], [9.36, 0.67, 56.49], [8.26, 8.35, 55.97], [7.17, 10.56, 53.78], [10.45, 9.46, 53.78], [9.36, 0.67, 53.9], [8.26, 8.36, 51.55], [7.17, 5.06, 50.94], [8.26, 8.36, 48.44], [9.36, 0.67, 47.83], [10.45, 9.46, 45.63], [7.17, 10.56, 45.63], [8.26, 8.36, 45.63], [9.36, 0.67, 43.44], [8.26, 8.36, 42.82], [9.36, 0.67, 40.33], [8.26, 8.36, 39.72], [7.19, 10.58, 37.65], [10.49, 9.47, 37.57], [9.35, 0.66, 37.81], [8.34, 8.49, 35.33], [6.64, 4.15, 34.11], [4.98, 9.47, 56.49], [3.88, 6.15, 55.97], [2.79, 8.36, 53.78], [6.07, 7.26, 53.78], [4.98, 9.46, 53.9], [3.89, 6.16, 51.55], [2.79, 2.86, 50.94], [3.89, 6.16, 48.44], [4.98, 9.46, 47.83], [6.07, 7.26, 45.63], [2.79, 8.36, 45.63], [3.89, 6.16, 45.63], [4.98, 9.46, 43.44], [3.88, 6.16, 42.82], [4.98, 9.46, 40.33], [3.89, 6.16, 39.72], [2.78, 8.34, 37.55], [6.14, 7.23, 37.58], [5.0, 9.45, 37.6], [4.21, 6.2, 35.29], [2.78, 2.5, 34.74]], "largest_force_eV_per_A": 0.029}, "notes_on_the_results": {"warnings": ["Si₃Ge's bare levels, and so the dipole, are those of its partly filled plane, and may be far from a real surface's. So may the line-up, where the crystals hardly bond.", "The joined cell has rearranged, moving an atom of Si in Si₃Ge by 2.9 Å and an atom of Sr in Sr₄As₂O by 1.4 Å, and another search could end elsewhere.", "The crystals have begun to react or mix, and the values include that. These atoms have lost at least half of their shortest bonds to their own crystal, and are bonded to the other: 3 Sr of Sr₄As₂O (from O to Ge).", "Alone, the slab of Si₃Ge has rearranged, moving an atom of Si by 2.1 Å, much as in the joined cell. Its bare levels are that slab's, and the work is measured against it."]}, "run_times": ["structure search with the learned potential PET-MAD and D3 (265 atoms): 624 s on 16 vCPUs (AMD EPYC).", "r²SCAN+rVV10 potentials and edges of a bulk crystal in our DFT code, 2 runs (4 to 7 atoms): 4 to 9 s each on 16 vCPUs (AMD EPYC, Intel Xeon).", "HSE06 band edges of a bulk crystal in our DFT code, 2 runs (4 to 7 atoms): 7 to 8 s each on 16 vCPUs (AMD EPYC).", "r²SCAN+rVV10 relaxation of a slab in our DFT code, 3 runs (105 to 265 atoms): 168 to 1,245 s each on 16 vCPUs (Intel Xeon).", "r²SCAN+rVV10 single point of a slab in our DFT code, 3 runs (105 to 265 atoms): 44 to 564 s each on 16 vCPUs (AMD EPYC, Intel Xeon)."]}